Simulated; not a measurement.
{"formula": "CaNi2In9", "space_group": "P6/mmm", "property": "orbital make-up of the electronic states", "method": {"name": "r²SCAN, with Löwdin's projections of the states", "program": "our DFT code", "known_error": "In our tests on 61 crystals, our DFT code and VASP agreed within 0.05 eV on a centre and 1 point on a share nine times in ten, but another choice of orbitals often changes a share by 10 to 60% of itself, and typically moves a centre by 0.1 eV, or by 0.3 for an early metal's d and 0.7 for a metal's p."}, "notes": ["Our DFT code projects the states on free atoms' orbitals, made orthogonal by Löwdin's method, and our own script averages over energy, so counts and shares are approximate.", "A shell's centre is the mean energy of the middle 80% of its filled states, over all its element's atoms, and its marks are the means around their 10% and 90% points. Its count includes its share of the bonds, so a formally empty shell has one too.", "Energies are from the Fermi level, and states are counted down to −12 eV, or −17 for In 5s and In 5p. A shell may have gaps between its marks, so its centre is a mean and needn't be a level. Weight in a distant band can pull a mark far out, and the centre too.", "Densities of states are of both spins, and are converged to about 5%, except beside narrow peaks and in dips. Those at the Fermi level are averaged over about 0.1 eV, so beside a steep edge they take in its tail.", "The rest of the states lies in shells that aren't named, such as most elements' outer s, or in no orbital, as between the atoms. Most metals' empty p shells aren't projected on, so their neighbours' counts and shares take in part of that weight.", "The empty d shell of Ca is projected on for the shares, and not for the counts.", "The d shell of Ca is wide enough to take in part of the neighbours' states, so its weight at the Fermi level can be too high.", "These states are calculated without spin–orbit coupling, which would split In 5p."], "values": {"filled_shells": {"Ni 3d": {"electrons_per_atom": 8.9, "centre_eV": -2.23, "lower_mark_eV": -3.2, "upper_mark_eV": -1.3}, "In 5s": {"electrons_per_atom": 1.2, "centre_eV": -5.71, "lower_mark_eV": -9.3, "upper_mark_eV": -1.8}, "In 5p": {"electrons_per_atom": 2.1, "centre_eV": -3.72, "lower_mark_eV": -8.1, "upper_mark_eV": -1.0}}, "states_at_the_fermi_level_per_eV_per_atom": 0.44, "mean_states_per_eV_per_atom_in_ranges_from_the_fermi_level": {"−1.5 to 0 eV": 0.39, "−0.3 to 0 eV": 0.33, "0 to 0.3 eV": 0.48, "0 to 1.5 eV": 0.51}, "shares_at_the_fermi_level_percent": {"In 5p": 40, "In 5s": 25, "Ni 3d": 21, "Ca 3d": 6, "the rest": 7}, "states_at_the_fermi_level_per_eV_per_atom_of_its_element": {"Ca 3d": 0.32, "Ni 3d": 0.56, "In 5s": 0.15, "In 5p": 0.23}}, "structure": {"cell": {"a": 8.725, "c": 4.239}, "sites": [["Ca", "1a", 0, 0, 0], ["Ni", "2c", "1/3", "2/3", 0], ["In", "3f", 0.5, 0, 0], ["In", "6m", 0.2053, 0.4106, 0.5]], "relaxed_in": "r²SCAN", "starting_structure": "a guess, made by putting other elements into a structure that a learned potential had relaxed, and scaling its cell"}, "ground_state": {"method": "r²SCAN", "program": "our DFT code", "energy_above_hull_meV_per_atom": 71, "magnetic_order": "none"}, "notes_on_the_results": {"notes": ["Within 1.5 eV of the Fermi level the density of states, per eV and atom and averaged over about 0.1 eV, is highest (0.74) at −1.40 eV. Within 1.5 eV of the Fermi level it is lowest (0.22) at −0.70 eV."]}, "run_times": {"this_property": ["Our DFT code, r²SCAN single point with density of states, 2 runs (12 atoms, 225 k-points, 1,296-point k-mesh for the density of states): 20 to 21 s each on 16 vCPUs (AMD EPYC).", "Of these, the runs added for the analysis of the shells (methods run: r²SCAN) used 5.3 vCPU-minutes.", "Of these, the runs added for the analysis of the Fermi level (methods run: r²SCAN) used 5.6 vCPU-minutes.", "A calculation may also rest on runs that weren't added for it."]}}